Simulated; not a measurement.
{"material": "ZrO2 with Ge on 12.5% of the cation sites, as a (001) film at 0% biaxial strain", "wanted": "its permittivity, stiffness and piezoelectric constants", "method": "Plane-wave PAW r²SCAN+rVV10 relaxations, in a cell of 96 sites, from starts that the learned potential PET-MAD proposed.", "no_result": "No stress-free polar phase was found for this composition, so there was no plane from which to strain a film.", "run_times": ["one phase's search with PET-MAD, and its r²SCAN+rVV10 relaxations, 3 runs (96 atoms): 393 to 583 s each on 4 vCPUs (AMD EPYC).", "one phase's search with PET-MAD, and its r²SCAN+rVV10 relaxations, 3 runs (96 atoms): 311 to 517 s each on 8 vCPUs (AMD EPYC)."]}